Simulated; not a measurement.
{"series": "Selective deposition: Hf(NMe₂)₄ [tetrakis(dimethylamido)hafnium] on a layer of EtSH [ethanethiol] on each surface", "what_changes": "the surface", "about": "These values are gathered from the members' own records, and the series may have further members that aren't given here. A pair of members is compared in the methods that have both. The methods disagree on it if two put it in opposite orders, each by more than any stated margin, and it's otherwise too close to tell if one is within that margin. Signs are counted likewise. A percentage is null where the mean size is within the margin. Agreement between methods doesn't show that they're right.", "quantities": [{"quantity": "the whole precursor's adsorption energy on the full layer, in eV", "methods_and_checks": ["Plane-wave PAW DFT on slabs in the DFT code. Learned potentials proposed the structures, r²SCAN+rVV10 converged them, and any other method is a single point on those. Energies have no zero-point terms. Each member has the fastest of its searched reactions, by transition-state theory at 250 °C and 10 Pa, so the sort can change along the series. A product can fall back until its by-product leaves, or until a further step uses it up, which is assumed to take a second. An H atom that splits off an arriving molecule on a metal is assumed not to return. The layer is one packing in a small periodic cell, on an ideal slab, and a missing molecule repeats in every cell. A real layer has a range of gaps, and boundaries and dirt, and can spread aside to make room. A co-reactant can also change it, as by hydrolysing a silane's remaining ligands. So these numbers don't say whether a real film grows. No barrier in a layer has been checked against a measurement. Forty cases on layers were searched again, from another seed and with twice the effort. In r²SCAN+rVV10, 76 bound states moved by 0.06 eV on average (5% of the binding), and three were lower by 0.2 to 0.9 eV. 126 reactions' tops moved by 0.15 eV (13% of their mean distance from the gas's level): 12 were lower by 0.2 to 1.3 eV, and 14 higher by 0.2 to 1.0. So the fastest rate at 250 °C moved over a hundredfold on 17 of 75 faces. Both searches share their potentials and their rules for sites, and can miss the same path. These are calculated steps on ideal slabs, and no forecast of whether or where a film grows, even where the methods agree. A rule that we built on such steps called 22 of 50 published cases of selective deposition rightly (44%), where always saying “no selectivity” gets 25."], "members": [{"member": "bare Ru(0001)", "r²SCAN+rVV10": -0.69, "rev-vdW-DF2": -0.49, "optB88-vdW": -0.78}, {"member": "bare W(110)", "r²SCAN+rVV10": -0.55, "rev-vdW-DF2": -0.43, "optB88-vdW": -0.71}]}, {"quantity": "the energy of the fastest reaction's top on the full layer, from the reactants, in eV"}, {"quantity": "the whole precursor's adsorption energy on the layer with one molecule missing, in eV", "methods_and_checks": ["Plane-wave PAW DFT on slabs in the DFT code. Learned potentials proposed the structures, r²SCAN+rVV10 converged them, and any other method is a single point on those. Energies have no zero-point terms. Each member has the fastest of its searched reactions, by transition-state theory at 250 °C and 10 Pa, so the sort can change along the series. A product can fall back until its by-product leaves, or until a further step uses it up, which is assumed to take a second. An H atom that splits off an arriving molecule on a metal is assumed not to return. The layer is one packing in a small periodic cell, on an ideal slab, and a missing molecule repeats in every cell. A real layer has a range of gaps, and boundaries and dirt, and can spread aside to make room. A co-reactant can also change it, as by hydrolysing a silane's remaining ligands. So these numbers don't say whether a real film grows. No barrier in a layer has been checked against a measurement. Forty cases on layers were searched again, from another seed and with twice the effort. In r²SCAN+rVV10, 76 bound states moved by 0.06 eV on average (5% of the binding), and three were lower by 0.2 to 0.9 eV. 126 reactions' tops moved by 0.15 eV (13% of their mean distance from the gas's level): 12 were lower by 0.2 to 1.3 eV, and 14 higher by 0.2 to 1.0. So the fastest rate at 250 °C moved over a hundredfold on 17 of 75 faces. Both searches share their potentials and their rules for sites, and can miss the same path. These are calculated steps on ideal slabs, and no forecast of whether or where a film grows, even where the methods agree. A rule that we built on such steps called 22 of 50 published cases of selective deposition rightly (44%), where always saying “no selectivity” gets 25."], "members": [{"member": "bare Ru(0001)", "r²SCAN+rVV10": -0.66, "rev-vdW-DF2": -0.55, "optB88-vdW": -0.82}, {"member": "bare W(110)", "r²SCAN+rVV10": -0.69, "rev-vdW-DF2": -0.47, "optB88-vdW": -0.71}]}, {"quantity": "the energy of the fastest reaction's top on the layer with one molecule missing, from the reactants, in eV"}]}